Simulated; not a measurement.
{"formula": "Ba2Ni2Al", "space_group": "C2/c", "property": "orbital make-up of the electronic states", "method": {"name": "r²SCAN, with Löwdin's projections of the states", "program": "our DFT code", "known_error": "In our tests on 61 crystals, our DFT code and VASP agreed within 0.05 eV on a centre and 1 point on a share nine times in ten, but another choice of orbitals often changes a share by 10 to 60% of itself, and typically moves a centre by 0.1 eV, or by 0.3 for an early metal's d and 0.7 for a metal's p."}, "notes": ["Our DFT code projects the states on free atoms' orbitals, made orthogonal by Löwdin's method, and our own script averages over energy, so counts and shares are approximate.", "A shell's centre is the mean energy of the middle 80% of its filled states, over all its element's atoms, and its marks are the means around their 10% and 90% points. Its count includes its share of the bonds, so a formally empty shell has one too.", "Energies are from the Fermi level, and states are counted down to −12 eV, or −17 for Ba 5p and Al 3p. A shell may have gaps between its marks, so its centre is a mean and needn't be a level. Weight in a distant band can pull a mark far out, and the centre too.", "Densities of states are of both spins, and are converged to about 5%, except beside narrow peaks and in dips. Those at the Fermi level are averaged over about 0.1 eV, so beside a steep edge they take in its tail.", "The rest of the states lies in shells that aren't named, such as most elements' outer s, or in no orbital, as between the atoms. Most metals' empty p shells aren't projected on, so their neighbours' counts and shares take in part of that weight.", "The empty d shell of Ba is projected on for the shares, and not for the counts.", "The d shell of Ba is wide enough to take in part of the neighbours' states, so its weight at the Fermi level can be too high.", "These states are calculated without spin–orbit coupling, which would split Ba 5p."], "values": {"filled_shells": {"Ba 5p": {"electrons_per_atom": 6.0, "centre_eV": -13.9, "lower_mark_eV": -14.3, "upper_mark_eV": -13.5}, "Ni 3d": {"electrons_per_atom": 9.1, "centre_eV": -1.46, "lower_mark_eV": -2.4, "upper_mark_eV": -0.8}, "Al 3p": {"electrons_per_atom": 2.8, "centre_eV": -2.16, "lower_mark_eV": -5.2, "upper_mark_eV": -0.3}}, "states_at_the_fermi_level_per_eV_per_atom": 0.55, "mean_states_per_eV_per_atom_in_ranges_from_the_fermi_level": {"−1.5 to 0 eV": 1.75, "−0.3 to 0 eV": 0.72, "0 to 0.3 eV": 0.54, "0 to 1.5 eV": 0.78}, "shares_at_the_fermi_level_percent": {"Ni 3d": 35, "Ba 5d": 29, "Al 3p": 21, "the rest": 15}, "states_at_the_fermi_level_per_eV_per_atom_of_its_element": {"Ba 5d": 0.4, "Ni 3d": 0.48, "Al 3p": 0.58}}, "structure": {"cell": {"a": 10.865, "b": 6.182, "c": 8.024, "beta": 103.85}, "sites": [["Ba", "8f", 0.1554, 0.1177, 0.1579], ["Ni", "8f", 0.0958, 0.3963, 0.5076], ["Al", "4e", 0, 0.6, 0.25]], "relaxed_in": "r²SCAN", "starting_structure": "a guess, made by putting other elements into a structure that a learned potential had relaxed, and scaling its cell"}, "ground_state": {"method": "r²SCAN", "program": "our DFT code", "energy_above_hull_meV_per_atom": 229, "magnetic_order": "none"}, "notes_on_the_results": {"notes": ["Within 1.5 eV of the Fermi level the density of states, per eV and atom and averaged over about 0.1 eV, is highest (3.36) at −1.00 eV. It stays above half of that from −2.12 to −0.83 eV, which reaches beyond those 1.5 eV. Within 1.5 eV of the Fermi level it is lowest (0.48) at +0.05 eV."]}, "run_times": {"this_property": ["Our DFT code, r²SCAN single point with density of states, 2 runs (10 atoms, 245 k-points, 1,521-point k-mesh for the density of states, spin-polarised): 1.9 to 2.1 min each on 16 vCPUs (AMD EPYC).", "Of these, the runs added for the analysis of the shells (methods run: r²SCAN) used 34 vCPU-minutes.", "Of these, the runs added for the analysis of the Fermi level (methods run: r²SCAN) used 31 vCPU-minutes.", "A calculation may also rest on runs that weren't added for it."]}}